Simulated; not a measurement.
{"series": "Defects on a site of Sc in bixbyite Sc2O3, at the charge 0", "what_changes": "the guest", "about": "These values are gathered from the members' own records, and the series may have further members that aren't given here. A pair of members is compared in the methods that have both. The methods disagree on it if two put it in opposite orders, each by more than any stated margin, and it's otherwise too close to tell if one is within that margin. Signs are counted likewise. A percentage is null where the mean size is within the margin. Agreement between methods doesn't show that they're right.", "quantities": [{"quantity": "the relaxation volume, in Å³", "methods_and_checks": ["Plane-wave PAW DFT, from supercells' stresses, with each method on its own lattice. Against measurements, and as a share of their mean size, HSE06 missed the volumes of 12 dopants in Si, Ge, GaAs and diamond by 20% on average, the pressure shifts of 16 levels in Si, Ge, GaAs and InP by 19%, and the traceless dipoles of 6 defects in Si and diamond by 26%, with every clear sign right. Most of those levels' shifts are largely the band's own. No other host was checked, and so no oxide or nitride."], "members": [{"member": "Al on a site of Sc", "HSE06": -8.3, "DD-r²SCAN": -8.4, "r²SCAN": -8.3}, {"member": "a vacancy of Sc", "HSE06": 4.1, "DD-r²SCAN": 3.6, "r²SCAN": 3.5}], "agreement": {"margin": 0.7, "all methods": {"on_each_member's_sign": {"agree": 2, "disagree": 0}, "on_each_pair's_order": {"agree": 1, "disagree": 0}}, "DD-r²SCAN against HSE06": {"on_each_member's_sign": {"agree": 2, "disagree": 0}, "on_each_pair's_order": {"agree": 1, "disagree": 0}, "mean_difference": -0.3, "mean_absolute_difference_as_percent_of_the_mean_size": 4.8, "mean_absolute_difference_in_changes_between_members_as_percent_of_their_mean_size": 3.2}, "r²SCAN against HSE06": {"on_each_member's_sign": {"agree": 2, "disagree": 0}, "on_each_pair's_order": {"agree": 1, "disagree": 0}, "mean_difference": -0.3, "mean_absolute_difference_as_percent_of_the_mean_size": 4.8, "mean_absolute_difference_in_changes_between_members_as_percent_of_their_mean_size": 4.8}}}]}